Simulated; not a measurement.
{"series": "Thermal ALD from Ru(C6H6)(chd) and Al(CH3)3 and then H2", "what_changes": "the film or its face", "about": "These values are gathered from the members' own records, and the series may have further members that aren't given here. A pair of members is compared in the methods that have both. The methods disagree on it if two put it in opposite orders, each by more than any stated margin, and it's otherwise too close to tell if one is within that margin. Signs are counted likewise. A percentage is null where the mean size is within the margin. Agreement between methods doesn't show that they're right.", "quantities": [{"quantity": "the lowest temperature at which one dose of the precursor by itself leaves a C atom a nm² in broken ligands, in K", "methods_and_checks": ["Our own mean-field simulations of thermal ALD on one face of the film, every 25 °C from 50 to 650 °C, with rate constants from plane-wave DFT: rev-vdW-DF2's structures and vibrations, and each functional's single points. Doses are 10 Pa of the precursor for 2 s and 100 Pa of each co-reactant for 10 s. optB88-vdW is close kin to rev-vdW-DF2, and RPBE has no dispersion, which can give a molecule a false barrier to landing. The model has only the film's own surface and buries free carbon only where a quantity says so, so it can miss the decomposition that ends a real window. It assumes that by-products never return, so that an uphill cycle can run, that a dose of Si or B limits itself, and that just one layer of a compound film can react in a cycle, and mixes freely. It also assumes that H and a co-reactant's own species don't crowd the precursor's, though in DFT's layers they do. Many windows rest on that, so a note gives rev-vdW-DF2's value with shared crowding where it differs. Each cycle has its own list of steps, whose choice can change a carbon-bearing precursor's growth hundreds of times, and decide whether there is any. A full layer can jam, since a step's products need their whole size in it, which can give a false lack of growth. Growth can be very sensitive to those sizes: making one residue 7% smaller cut one cycle's a hundredfold, and giving fragments that differ only in H their own sizes, in place of one, moved some onsets by over 200 K, in several functionals alike. Growth counts as the film's where it's near its composition, the precursor doesn't go on depositing with its residues, and no one foreign solid stays favoured, with over one atom a nm² of its foreign elements on the face, through all the doses (in unlimited growth, the precursor's) of the last cycle, or of most of the last ones where they swing. One usually is after some dose, so a real film may be impure. Growth doesn't count as self-limited where a longer dose of the precursor, or of a co-reactant with Al or Zn, was found to raise the deposit steeply, to several layers. All four functionals put every checked deposition from a halide, a carbonyl or RuO4 too far uphill, by about half of its enthalpy's mean size, so a lack of growth, or etching, may be false even where they agree. This model missed our pass mark against published processes (70% of each outcome right, and temperatures within 50 K, better than guessing their median and 75% in order). So did an earlier version, whose cases guided its changes. It ran at its own doses, on flat faces, and is fitted to no case, but wasn't built blind to any. Growth counted, self-limited or not, at any temperature that the paper tried, unless one foreign solid stayed favoured. The figures are rev-vdW-DF2's. Its new cases are too few for a pass. Of 6 processes that grew the metal, it grew it in 3, but all of those are just old cases with one more dose. In 6 that grew an oxide or a nitride, it grew no metal, but nothing else either. For 7 precursors, its temperatures of decomposition were a mean 219 K from the published ones (42% of the absolute temperature; +162 K with its sign), or 120 K (23%; +40 K) if their carbon can become graphite, against 85 K for guessing their median. Many of the published ones are only upper bounds, and one is disputed. On the old cases, which are no test of the changes, it grew the metal in 19 of the 24 that did (RPBE in 4, and rev-vdW-DF2 in 2 if every adsorbate crowds every other), and wrongly in 3 of the 11 that didn't. It was off by 78 K (16%; +58 K) in 18 lowest reported temperatures of growth, against 47 K for guessing, and by 267 K (50%; +255 K) in 8 of decomposition, or 126 K (24%; +37 K) with graphite, against 86 K. Temperatures outside 50 to 650 °C count as those ends, and without graphite 9 of the 15 precursors didn't decompose below 650 °C. Most of the processes that grew the metal burn the ligands of Ru, Rh or Ir, and none confirms the model's growth from a chloride, or of a silicide or an aluminide. The model also missed our pass mark on published processes for Co, Cu, Ni, Pt, W and four nitrides, with no silicide or aluminide among them. They were listed beforehand, but the model was then changed after runs on closely related cycles, and a few weren't calculated. In rev-vdW-DF2 it grew the metal in 13 of 15 that did (7 if every adsorbate crowds every other, and 4 in RPBE), though two of those were only a Cu precursor's own decomposition. The count stayed at 13 until more of nitrogen's steps were added, which made it 14, but that came after these results had been seen, so the gain is no test. It grew the metal in just 2 of 12 more that had been set aside as poorer tests. It grew a conducting nitride in 2 of 10 that did, and only from 450 °C. Of 28 that gave an oxide, another nitride or nothing, it wrongly grew the conductor in 11 (4 with that crowding), and nothing in 14. With O₂ or O₃ as the only co-reactant, all 12 processes of Co, Cu, Ni and W really gave oxides, but it gave the metal in 7. It was off by a mean 122 K (23% of the absolute temperature; +89 K with its sign) in 11 lowest reported temperatures of growth, most of all on the nitrides, against 79 K for guessing their median. In 11 temperatures of decomposition, many only bounds and none on Cu or Ni, it was off by 264 K (51%; +264 K), or 135 K (26%; +84 K) with graphite, against 66 K. Those figures count as 650 °C the 2 that didn't grow below that, and the 7 that didn't decompose (1 with graphite)."], "members": [{"member": "RuAl(100)", "note": "None up to 923 K in RPBE. Perhaps lower in rev-vdW-DF2 and optB88-vdW. Any metal from the precursor by itself grows at this compound face's rates, though it would soon cover the face, so such growth may be false. The precursor's carbon has no sink in the model's main runs, so any that stays shuts the face, and limits the growth by assumption. A lack of deposition by the precursor alone, or a window's upper end, is therefore no sign that it's stable. In the other limit, if its carbon can also become graphite with no barrier, which may be too easy, the precursor alone first goes on depositing at 475 °C in rev-vdW-DF2. Only bare C atoms and chains become graphite, so any other fragments can jam the face, and delay that by over 100 K.", "rev-vdW-DF2": 323.0, "r²SCAN+rVV10": 848.0, "optB88-vdW": 323.0}, {"member": "RuAl(110)", "note": "None up to 923 K in RPBE. Perhaps lower in rev-vdW-DF2, r²SCAN+rVV10 and optB88-vdW. The precursor's carbon has no sink in the model's main runs, so any that stays shuts the face, and limits the growth by assumption. A lack of deposition by the precursor alone, or a window's upper end, is therefore no sign that it's stable. In the other limit, if its carbon can also become graphite with no barrier, which may be too easy, the precursor alone first goes on depositing at 250 °C in rev-vdW-DF2. Only bare C atoms and chains become graphite, so any other fragments can jam the face, and delay that by over 100 K.", "rev-vdW-DF2": 323.0, "r²SCAN+rVV10": 323.0, "optB88-vdW": 323.0}], "agreement": {"margin": 25.0, "all methods": {"on_each_member's_sign": {"agree": 2, "disagree": 0}, "on_each_pair's_order": {"agree": 0, "disagree": 0, "too_close_to_tell": 1}}, "r²SCAN+rVV10 against rev-vdW-DF2": {"on_each_member's_sign": {"agree": 2, "disagree": 0}, "on_each_pair's_order": {"agree": 0, "disagree": 0, "too_close_to_tell": 1}, "mean_difference": 262.0, "mean_absolute_difference_as_percent_of_the_mean_size": 81.3, "mean_absolute_difference_in_changes_between_members_as_percent_of_their_mean_size": null}, "optB88-vdW against rev-vdW-DF2": {"on_each_member's_sign": {"agree": 2, "disagree": 0}, "on_each_pair's_order": {"agree": 0, "disagree": 0, "too_close_to_tell": 1}, "mean_difference": 0.0, "mean_absolute_difference_as_percent_of_the_mean_size": 0.0, "mean_absolute_difference_in_changes_between_members_as_percent_of_their_mean_size": null}}}, {"quantity": "the lowest temperature at which the precursor by itself goes on depositing if its carbon can also become graphite with no barrier, in K", "methods_and_checks": ["Our own mean-field simulations of thermal ALD on one face of the film, every 25 °C from 50 to 650 °C, with rate constants from plane-wave DFT: rev-vdW-DF2's structures and vibrations, and each functional's single points. Doses are 10 Pa of the precursor for 2 s and 100 Pa of each co-reactant for 10 s. optB88-vdW is close kin to rev-vdW-DF2, and RPBE has no dispersion, which can give a molecule a false barrier to landing. The model has only the film's own surface and buries free carbon only where a quantity says so, so it can miss the decomposition that ends a real window. It assumes that by-products never return, so that an uphill cycle can run, that a dose of Si or B limits itself, and that just one layer of a compound film can react in a cycle, and mixes freely. It also assumes that H and a co-reactant's own species don't crowd the precursor's, though in DFT's layers they do. Many windows rest on that, so a note gives rev-vdW-DF2's value with shared crowding where it differs. Each cycle has its own list of steps, whose choice can change a carbon-bearing precursor's growth hundreds of times, and decide whether there is any. A full layer can jam, since a step's products need their whole size in it, which can give a false lack of growth. Growth can be very sensitive to those sizes: making one residue 7% smaller cut one cycle's a hundredfold, and giving fragments that differ only in H their own sizes, in place of one, moved some onsets by over 200 K, in several functionals alike. Growth counts as the film's where it's near its composition, the precursor doesn't go on depositing with its residues, and no one foreign solid stays favoured, with over one atom a nm² of its foreign elements on the face, through all the doses (in unlimited growth, the precursor's) of the last cycle, or of most of the last ones where they swing. One usually is after some dose, so a real film may be impure. Growth doesn't count as self-limited where a longer dose of the precursor, or of a co-reactant with Al or Zn, was found to raise the deposit steeply, to several layers. All four functionals put every checked deposition from a halide, a carbonyl or RuO4 too far uphill, by about half of its enthalpy's mean size, so a lack of growth, or etching, may be false even where they agree. This model missed our pass mark against published processes (70% of each outcome right, and temperatures within 50 K, better than guessing their median and 75% in order). So did an earlier version, whose cases guided its changes. It ran at its own doses, on flat faces, and is fitted to no case, but wasn't built blind to any. Growth counted, self-limited or not, at any temperature that the paper tried, unless one foreign solid stayed favoured. The figures are rev-vdW-DF2's. Its new cases are too few for a pass. Of 6 processes that grew the metal, it grew it in 3, but all of those are just old cases with one more dose. In 6 that grew an oxide or a nitride, it grew no metal, but nothing else either. For 7 precursors, its temperatures of decomposition were a mean 219 K from the published ones (42% of the absolute temperature; +162 K with its sign), or 120 K (23%; +40 K) if their carbon can become graphite, against 85 K for guessing their median. Many of the published ones are only upper bounds, and one is disputed. On the old cases, which are no test of the changes, it grew the metal in 19 of the 24 that did (RPBE in 4, and rev-vdW-DF2 in 2 if every adsorbate crowds every other), and wrongly in 3 of the 11 that didn't. It was off by 78 K (16%; +58 K) in 18 lowest reported temperatures of growth, against 47 K for guessing, and by 267 K (50%; +255 K) in 8 of decomposition, or 126 K (24%; +37 K) with graphite, against 86 K. Temperatures outside 50 to 650 °C count as those ends, and without graphite 9 of the 15 precursors didn't decompose below 650 °C. Most of the processes that grew the metal burn the ligands of Ru, Rh or Ir, and none confirms the model's growth from a chloride, or of a silicide or an aluminide. The model also missed our pass mark on published processes for Co, Cu, Ni, Pt, W and four nitrides, with no silicide or aluminide among them. They were listed beforehand, but the model was then changed after runs on closely related cycles, and a few weren't calculated. In rev-vdW-DF2 it grew the metal in 13 of 15 that did (7 if every adsorbate crowds every other, and 4 in RPBE), though two of those were only a Cu precursor's own decomposition. The count stayed at 13 until more of nitrogen's steps were added, which made it 14, but that came after these results had been seen, so the gain is no test. It grew the metal in just 2 of 12 more that had been set aside as poorer tests. It grew a conducting nitride in 2 of 10 that did, and only from 450 °C. Of 28 that gave an oxide, another nitride or nothing, it wrongly grew the conductor in 11 (4 with that crowding), and nothing in 14. With O₂ or O₃ as the only co-reactant, all 12 processes of Co, Cu, Ni and W really gave oxides, but it gave the metal in 7. It was off by a mean 122 K (23% of the absolute temperature; +89 K with its sign) in 11 lowest reported temperatures of growth, most of all on the nitrides, against 79 K for guessing their median. In 11 temperatures of decomposition, many only bounds and none on Cu or Ni, it was off by 264 K (51%; +264 K), or 135 K (26%; +84 K) with graphite, against 66 K. Those figures count as 650 °C the 2 that didn't grow below that, and the 7 that didn't decompose (1 with graphite)."], "members": [{"member": "RuAl(100)", "note": "No temperature can be given in r²SCAN+rVV10 and RPBE. Any metal from the precursor by itself grows at this compound face's rates, though it would soon cover the face, so such growth may be false. The precursor's carbon has no sink in the model's main runs, so any that stays shuts the face, and limits the growth by assumption. A lack of deposition by the precursor alone, or a window's upper end, is therefore no sign that it's stable. In the other limit, if its carbon can also become graphite with no barrier, which may be too easy, the precursor alone first goes on depositing at 475 °C in rev-vdW-DF2. Only bare C atoms and chains become graphite, so any other fragments can jam the face, and delay that by over 100 K.", "rev-vdW-DF2": 748.0, "optB88-vdW": 723.0}, {"member": "RuAl(110)", "note": "No temperature can be given in RPBE. With shared crowding, 598 K. The precursor's carbon has no sink in the model's main runs, so any that stays shuts the face, and limits the growth by assumption. A lack of deposition by the precursor alone, or a window's upper end, is therefore no sign that it's stable. In the other limit, if its carbon can also become graphite with no barrier, which may be too easy, the precursor alone first goes on depositing at 250 °C in rev-vdW-DF2. Only bare C atoms and chains become graphite, so any other fragments can jam the face, and delay that by over 100 K.", "rev-vdW-DF2": 523.0, "r²SCAN+rVV10": 473.0, "optB88-vdW": 573.0}], "agreement": {"margin": 25.0, "all methods": {"on_each_member's_sign": {"agree": 2, "disagree": 0}, "on_each_pair's_order": {"agree": 1, "disagree": 0}}, "optB88-vdW against rev-vdW-DF2": {"on_each_member's_sign": {"agree": 2, "disagree": 0}, "on_each_pair's_order": {"agree": 1, "disagree": 0}, "mean_difference": 12.5, "mean_absolute_difference_as_percent_of_the_mean_size": 5.9, "mean_absolute_difference_in_changes_between_members_as_percent_of_their_mean_size": 33.3}}}, {"quantity": "the width of the film's window of self-limited growth up to 400 °C, in K (25 for each temperature in it)", "methods_and_checks": ["Our own mean-field simulations of thermal ALD on one face of the film, every 25 °C from 50 to 650 °C, with rate constants from plane-wave DFT: rev-vdW-DF2's structures and vibrations, and each functional's single points. Doses are 10 Pa of the precursor for 2 s and 100 Pa of each co-reactant for 10 s. optB88-vdW is close kin to rev-vdW-DF2, and RPBE has no dispersion, which can give a molecule a false barrier to landing. The model has only the film's own surface and buries free carbon only where a quantity says so, so it can miss the decomposition that ends a real window. It assumes that by-products never return, so that an uphill cycle can run, that a dose of Si or B limits itself, and that just one layer of a compound film can react in a cycle, and mixes freely. It also assumes that H and a co-reactant's own species don't crowd the precursor's, though in DFT's layers they do. Many windows rest on that, so a note gives rev-vdW-DF2's value with shared crowding where it differs. Each cycle has its own list of steps, whose choice can change a carbon-bearing precursor's growth hundreds of times, and decide whether there is any. A full layer can jam, since a step's products need their whole size in it, which can give a false lack of growth. Growth can be very sensitive to those sizes: making one residue 7% smaller cut one cycle's a hundredfold, and giving fragments that differ only in H their own sizes, in place of one, moved some onsets by over 200 K, in several functionals alike. Growth counts as the film's where it's near its composition, the precursor doesn't go on depositing with its residues, and no one foreign solid stays favoured, with over one atom a nm² of its foreign elements on the face, through all the doses (in unlimited growth, the precursor's) of the last cycle, or of most of the last ones where they swing. One usually is after some dose, so a real film may be impure. Growth doesn't count as self-limited where a longer dose of the precursor, or of a co-reactant with Al or Zn, was found to raise the deposit steeply, to several layers. All four functionals put every checked deposition from a halide, a carbonyl or RuO4 too far uphill, by about half of its enthalpy's mean size, so a lack of growth, or etching, may be false even where they agree. This model missed our pass mark against published processes (70% of each outcome right, and temperatures within 50 K, better than guessing their median and 75% in order). So did an earlier version, whose cases guided its changes. It ran at its own doses, on flat faces, and is fitted to no case, but wasn't built blind to any. Growth counted, self-limited or not, at any temperature that the paper tried, unless one foreign solid stayed favoured. The figures are rev-vdW-DF2's. Its new cases are too few for a pass. Of 6 processes that grew the metal, it grew it in 3, but all of those are just old cases with one more dose. In 6 that grew an oxide or a nitride, it grew no metal, but nothing else either. For 7 precursors, its temperatures of decomposition were a mean 219 K from the published ones (42% of the absolute temperature; +162 K with its sign), or 120 K (23%; +40 K) if their carbon can become graphite, against 85 K for guessing their median. Many of the published ones are only upper bounds, and one is disputed. On the old cases, which are no test of the changes, it grew the metal in 19 of the 24 that did (RPBE in 4, and rev-vdW-DF2 in 2 if every adsorbate crowds every other), and wrongly in 3 of the 11 that didn't. It was off by 78 K (16%; +58 K) in 18 lowest reported temperatures of growth, against 47 K for guessing, and by 267 K (50%; +255 K) in 8 of decomposition, or 126 K (24%; +37 K) with graphite, against 86 K. Temperatures outside 50 to 650 °C count as those ends, and without graphite 9 of the 15 precursors didn't decompose below 650 °C. Most of the processes that grew the metal burn the ligands of Ru, Rh or Ir, and none confirms the model's growth from a chloride, or of a silicide or an aluminide. The model also missed our pass mark on published processes for Co, Cu, Ni, Pt, W and four nitrides, with no silicide or aluminide among them. They were listed beforehand, but the model was then changed after runs on closely related cycles, and a few weren't calculated. In rev-vdW-DF2 it grew the metal in 13 of 15 that did (7 if every adsorbate crowds every other, and 4 in RPBE), though two of those were only a Cu precursor's own decomposition. The count stayed at 13 until more of nitrogen's steps were added, which made it 14, but that came after these results had been seen, so the gain is no test. It grew the metal in just 2 of 12 more that had been set aside as poorer tests. It grew a conducting nitride in 2 of 10 that did, and only from 450 °C. Of 28 that gave an oxide, another nitride or nothing, it wrongly grew the conductor in 11 (4 with that crowding), and nothing in 14. With O₂ or O₃ as the only co-reactant, all 12 processes of Co, Cu, Ni and W really gave oxides, but it gave the metal in 7. It was off by a mean 122 K (23% of the absolute temperature; +89 K with its sign) in 11 lowest reported temperatures of growth, most of all on the nitrides, against 79 K for guessing their median. In 11 temperatures of decomposition, many only bounds and none on Cu or Ni, it was off by 264 K (51%; +264 K), or 135 K (26%; +84 K) with graphite, against 66 K. Those figures count as 650 °C the 2 that didn't grow below that, and the 7 that didn't decompose (1 with graphite)."], "members": [{"member": "RuAl(100)", "note": "Any metal from the precursor by itself grows at this compound face's rates, though it would soon cover the face, so such growth may be false. The precursor's carbon has no sink in the model's main runs, so any that stays shuts the face, and limits the growth by assumption. A lack of deposition by the precursor alone, or a window's upper end, is therefore no sign that it's stable. In the other limit, if its carbon can also become graphite with no barrier, which may be too easy, the precursor alone first goes on depositing at 475 °C in rev-vdW-DF2. Only bare C atoms and chains become graphite, so any other fragments can jam the face, and delay that by over 100 K.", "rev-vdW-DF2": 0.0, "r²SCAN+rVV10": 0.0, "optB88-vdW": 0.0, "RPBE": 0.0}, {"member": "RuAl(110)", "note": "The precursor's carbon has no sink in the model's main runs, so any that stays shuts the face, and limits the growth by assumption. A lack of deposition by the precursor alone, or a window's upper end, is therefore no sign that it's stable. In the other limit, if its carbon can also become graphite with no barrier, which may be too easy, the precursor alone first goes on depositing at 250 °C in rev-vdW-DF2. Only bare C atoms and chains become graphite, so any other fragments can jam the face, and delay that by over 100 K. At 375 °C in r²SCAN+rVV10; 325 °C in optB88-vdW, where no growth is given, Ru starts to deposit within 200 more cycles, though perhaps not as the pure film. A functional was run so long at one temperature at most, so growth may start late at others too. At 400 °C in r²SCAN+rVV10 the cycles don't settle, but swing, and their mean is given. Such swings need the model's uniform layer, and may not be real.", "rev-vdW-DF2": 0.0, "r²SCAN+rVV10": 0.0, "optB88-vdW": 0.0, "RPBE": 0.0}], "agreement": {"margin": 25.0, "all methods but RPBE": {"on_each_member's_sign": {"agree": 0, "disagree": 0, "too_close_to_tell": 2}, "on_each_pair's_order": {"agree": 0, "disagree": 0, "too_close_to_tell": 1}}, "all methods": {"on_each_member's_sign": {"agree": 0, "disagree": 0, "too_close_to_tell": 2}, "on_each_pair's_order": {"agree": 0, "disagree": 0, "too_close_to_tell": 1}}, "r²SCAN+rVV10 against rev-vdW-DF2": {"on_each_member's_sign": {"agree": 0, "disagree": 0, "too_close_to_tell": 2}, "on_each_pair's_order": {"agree": 0, "disagree": 0, "too_close_to_tell": 1}, "mean_difference": 0.0, "mean_absolute_difference_as_percent_of_the_mean_size": null, "mean_absolute_difference_in_changes_between_members_as_percent_of_their_mean_size": null}, "optB88-vdW against rev-vdW-DF2": {"on_each_member's_sign": {"agree": 0, "disagree": 0, "too_close_to_tell": 2}, "on_each_pair's_order": {"agree": 0, "disagree": 0, "too_close_to_tell": 1}, "mean_difference": 0.0, "mean_absolute_difference_as_percent_of_the_mean_size": null, "mean_absolute_difference_in_changes_between_members_as_percent_of_their_mean_size": null}, "RPBE against rev-vdW-DF2": {"on_each_member's_sign": {"agree": 0, "disagree": 0, "too_close_to_tell": 2}, "on_each_pair's_order": {"agree": 0, "disagree": 0, "too_close_to_tell": 1}, "mean_difference": 0.0, "mean_absolute_difference_as_percent_of_the_mean_size": null, "mean_absolute_difference_in_changes_between_members_as_percent_of_their_mean_size": null}}}]}